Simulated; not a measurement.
{"formula": "Zr6Pt2C", "space_group": "P2_1/c", "property": "Bader charges", "method": {"name": "r²SCAN, with Bader's analysis of the density", "program": "our DFT code", "known_error": "In our tests on over 100 crystals, our DFT code's and VASP's mean charges of an element differed by 0.01 e in the median, and by about 0.3 e at most, in perchlorates, where our DFT code's match a calculation with all the electrons."}, "notes": ["Sites are numbered by element in the order of the structure's list, and are given only where an element's atoms differ by 0.05 e or more.", "A Bader charge is not an oxidation state: in a salt it's usually smaller, and in an alloy it also counts how the atoms share the space.", "Our own script averages the atoms' charges, and gives any maximum of the density on a bond between two like atoms of a non-metal or metalloid to those atoms.", "Electrons between the atoms, as in an electride, count as an atom's unless the density has a maximum there.", "The values leave out spin–orbit coupling."], "structure": {"cell": {"a": 6.044, "b": 6.515, "c": 10.79, "beta": 122.03}, "sites": [["Zr", "4e", 0.1185, 0.0168, 0.2414], ["Zr", "4e", 0.2364, 0.6969, 0.0529], ["Zr", "4e", 0.3603, 0.1882, 0.0555], ["Pt", "4e", 0.3089, 0.0927, 0.7561], ["C", "2a", 0, 0, 0]], "relaxed_in": "r²SCAN", "starting_structure": "a guess, made by putting other elements into a known structure and scaling its cell"}, "values": {"mean_charges_e": {"Zr": 1.3, "Pt": -2.77, "C": -2.26}, "charges_of_unlike_sites_e": {"Zr1": 1.34, "Zr2": 1.19, "Zr3": 1.37}, "mean_basin_volumes_Å3": {"Zr": 17.3, "Pt": 30.7, "C": 14.8}}, "ground_state": {"method": "r²SCAN", "program": "our DFT code", "energy_above_hull_meV_per_atom": 60, "magnetic_order": "none"}, "run_times": {"this_property": ["Our DFT code, r²SCAN single point with Bader charges (18 atoms, 240 k-points): 45 s on 16 vCPUs (Intel Xeon)."]}}